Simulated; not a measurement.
{"material": "Pm-3m LaPb₃(100) on Cmc2₁ Cs₂S₃(010)", "family": "metals on semiconductors and insulators", "design": {"substrate": "Cs2S3", "film": "LaPb3", "fit": 1}, "method": "One abrupt interface between two stoichiometric slabs in vacuum, at 0 K, with the film strained to the substrate. Indices are on the axes of each space group's standard setting. Each crystal was relaxed beforehand in r²SCAN+rVV10 in VASP. The learned potential PET-MAD ranked its faces and endings, and with D3 chose the arrangement, and but for magnetic metals and some other magnets set the film's thinning and inner displacements and each slab's far face, which DFT holds as they are. r²SCAN+rVV10 in our DFT code (PAW, 480 eV, dipole correction) relaxed up to 6 Å on each side of the interface, and the same atoms of each slab alone, for up to three pairs of endings. The values are those of the pair with the highest work of separation less the cost of its two cuts, which is the potential's. Band edges are those of the unstrained bulk crystals in HSE06, plus any spin–orbit shift from r²SCAN in VASP, lined up by the atoms' potentials in each slab's middle, and followed to the interface along any field there.", "check_against_measurements": {"summary": "The barriers were compared with published measurements on 249 pairs, whatever face was measured and with a pair's two barriers related by its measured gap, and were 0.45 eV off for electrons and 0.53 for holes (root mean square), with the largest misses on wide gaps. Their differences between two substrates under one metal beat predicting none, though for electrons only narrowly without the gaps of over 5 eV, but those between two metals on one substrate didn't: they were 0.44 eV off against 0.38, though 70% of those measured at 0.2 eV or more had the right sign. The works were compared with those of 62 pairs, mostly from liquid drops on ceramics or glass and then raised by 28% (the median by which the solid metals' calculated surface energies exceed their liquids' measured surface tensions), and were 0.76 J/m² too high on average, most of all on nitrides, SiC and diamond, and their differences were worse than predicting none (1.04 against 0.54 J/m²). The dipole is unchecked. Where two metals' barriers were calculated to differ by 0.65 eV or more, the measured difference was typically a third of that, so a ranking of metals is the calculation's, and may not hold in real contacts. The 25 electron barriers that were calculated at 0.6 eV or less, with 1.5 eV or more for holes, were 0.5 eV too low on average. About a fifth of the library was added after this comparison: most of its magnets, ordered alloys and semimetals, every crystal of over 24 atoms, and those with Pr, Nd or a noble gas. Eleven electron barriers with those metals, seven of them Cr's, were then 0.77 eV off, or 0.43 without Cr on BN, which was 2.2 eV too low. Three more were stopped unfinished.", "properties": {"electron barrier": {"bar": "missed, with an error in a change of substrate of 0.63 eV, against a bar of 0.40 and 1.31 for predicting no change", "least_change_taken_as_resolved": "0.65 eV"}, "hole barrier": {"bar": "missed, with an error in a change of substrate of 0.80 eV, against a bar of 0.40 and 1.71 for predicting no change", "least_change_taken_as_resolved": "0.8 eV"}}, "failed": {"a barrier's change between two metals on one substrate": "an error of 0.44 eV, against a bar of 0.40 and 0.38 for predicting no change", "work of separation": "an error in a change of 1.04 J/m², against a bar of 0.45 and 0.54 for predicting no change"}}, "warnings": ["Nothing tests whether the two crystals would react, or whether this interface could be grown. Other faces, endings or oxygen contents can give very different values."], "caution": "Some of these results are doubtful; see the notes after them.", "substrate": {"formula": "Cs2S3", "space_group": "Cmc2_1", "lattice_lengths_A": [7.67, 10.953, 7.985], "face": "(010)", "cells_in_the_ending": 1, "outer_planes_before_relaxing": "Cs, Cs at 0.4 Å, S₂ at 1.1 Å, S at 1.5 Å", "hse06_gap_eV": 2.42, "r2scan_rvv10_gap_without_spin_orbit_coupling_eV": 1.62, "spin_orbit_coupling_included": true, "bare_ionisation_energy_eV": 3.31, "bare_electron_affinity_eV": 0.9}, "film": {"formula": "LaPb3", "space_group": "Pm-3m", "lattice_lengths_A": [4.921, 4.921, 4.921], "face": "(100)", "cells_in_the_ending": 1, "outer_planes_before_relaxing": "LaPb, Pb₂ at 2.5 Å", "note": "The lattice lengths are the unstrained crystal's, and the bare levels the strained film's.", "bare_work_function_eV": 3.32}, "fit": "5 cells of LaPb₃(100) on 2 of Cs₂S₃(010), with [02-1] along [10-1], in 122.5 Å² and 140 atoms; the film is strained by +2.6% and −1.4% in the plane and −0.9% along its normal", "values": {"electron_barrier_eV": 0.5, "hole_barrier_eV": 1.92, "work_of_separation_J_per_m2": 0.69, "shortest_distance_across_A": 2.85, "interface_dipole_eV": 1.92}, "standard_errors": {}, "definitions": {"electron_barrier_eV": "The substrate's conduction edge less the Fermi level.", "hole_barrier_eV": "The Fermi level less the substrate's valence edge.", "work_of_separation_J_per_m2": "The energy to part the interface into two relaxed slabs, with the film still strained.", "shortest_distance_across_A": "The shortest distance between an atom of the substrate and one of the film.", "interface_dipole_eV": "How far joining raises the film's levels against the substrate's, from where a common vacuum level puts them."}, "search": ["the learned potential PET-MAD, with D3's dispersion, relaxed 32 placings of 2 pairs of endings, and has a work of separation of 0.43 J/m² for this one", "Cs₂S₃ ends, before relaxing and in one cell of its face, in Cs, Cs at 0.4 Å, S₂ at 1.1 Å, S at 1.5 Å", "LaPb₃ ends, before relaxing and in one cell of its face, in LaPb, Pb₂ at 2.5 Å"], "other_endings": ["in the same DFT with LaPb₃ ending in Pb₂, LaPb at 2.5 Å, which ranks 0.35 J/m² behind: electron barrier 1.30 eV, hole barrier 1.12 eV, dipole +1.93 eV and work of separation 0.34 J/m² (its joined cell's furthest atom, of Pb, moved 0.70 Å)"], "bonding": "shortest distance across 2.85 Å (La–S, the film's atom first); contacts within 1.17 times their covalent radii and 0.7 Å of both atoms' shortest: La–S 4.1 per nm² at 2.85–3.00 Å, Pb–S 0.8 per nm² at 2.85 Å, La–Cs 1.6 per nm² at 3.61–4.25 Å, Pb–Cs 2.4 per nm² at 3.64–4.25 Å", "structure": {"cell_A": [[7.67, 7.985, 0.0], [-7.67, 7.985, 0.0], [0.0, 0.0, 50.4]], "symbols": "Cs Cs S S S S S S Cs Cs Cs Cs S S S S S S Cs Cs Cs Cs S S S S S S Cs Cs Cs Cs S S S S S S Cs Cs Cs Cs S S S S S S Cs Cs Cs Cs S S S S S S Cs Cs Cs Cs S S S S S S Cs Cs Cs Cs S S S S S S Cs Cs Pb Pb La Pb Pb Pb La Pb Pb Pb La Pb Pb Pb La Pb Pb Pb La Pb Pb Pb La Pb Pb Pb La Pb Pb Pb La Pb Pb Pb La Pb Pb Pb La Pb Pb Pb La Pb Pb Pb La Pb Pb Pb La Pb Pb Pb La Pb Pb Pb La Pb", "substrate_atoms": 80, "positions_from_the_learned_potential_A": [[-0.0, 8.13, 7.26], [3.84, 5.56, 7.45], [2.16, 2.64, 8.17], [-2.16, 10.63, 8.19], [-3.84, 9.46, 8.6], [-0.01, 5.48, 9.53], [1.69, 6.64, 9.97], [5.97, 6.63, 9.97], [0.0, 1.77, 10.75], [-3.84, 11.88, 11.08], [3.84, 7.94, 12.57], [0.0, 5.72, 12.95], [-1.67, 10.63, 13.66], [1.67, 2.65, 13.66], [0.0, 1.49, 14.11], [3.84, 5.49, 15.03], [5.51, 6.64, 15.48], [2.16, 6.64, 15.48], [-3.84, 9.71, 16.2], [0.0, 3.95, 16.57], [-0.0, 7.94, 18.05], [3.84, 5.72, 18.42], [2.16, 2.65, 19.14], [-2.16, 10.63, 19.14], [-3.84, 9.48, 19.59], [-0.0, 5.49, 20.51], [1.67, 6.64, 20.96], [6.0, 6.64, 20.96], [0.0, 1.72, 21.67], [-3.84, 11.93, 22.05], [3.82, 8.09, 23.15], [0.1, 5.77, 23.93], [-1.61, 10.56, 24.57], [1.62, 2.46, 24.58], [-0.13, 1.39, 25.0], [3.28, 5.08, 27.37], [4.57, 6.09, 26.09], [1.86, 6.39, 28.35], [-3.68, 9.65, 27.09], [-0.09, 3.78, 27.29], [-0.0, 0.15, 7.26], [-3.84, 5.56, 7.45], [2.16, 10.62, 8.17], [-2.16, 2.64, 8.19], [3.83, 9.46, 8.6], [-0.01, 13.47, 9.53], [-5.98, 6.64, 9.97], [-1.7, 6.63, 9.97], [0.0, 9.75, 10.75], [3.83, 11.88, 11.08], [-3.84, 7.94, 12.57], [-0.0, 13.7, 12.95], [-1.67, 2.65, 13.66], [1.67, 10.63, 13.66], [-0.0, 9.48, 14.11], [-3.84, 5.49, 15.03], [-2.16, 6.64, 15.48], [-5.51, 6.64, 15.48], [3.84, 9.71, 16.2], [-0.0, 11.93, 16.57], [-0.0, 15.93, 18.05], [-3.84, 5.72, 18.42], [2.16, 10.63, 19.14], [-2.16, 2.65, 19.14], [3.84, 9.48, 19.59], [-0.0, 13.47, 20.51], [-6.0, 6.64, 20.96], [-1.67, 6.64, 20.96], [-0.0, 9.71, 21.67], [3.84, 11.93, 22.05], [-3.84, 7.94, 23.36], [-0.1, 13.82, 23.87], [-1.81, 2.59, 24.6], [1.78, 10.8, 24.62], [0.15, 9.57, 25.11], [-4.24, 6.14, 27.11], [-2.31, 6.53, 27.86], [-5.83, 7.21, 28.0], [3.54, 9.29, 27.15], [-0.19, 12.33, 27.34], [-2.22, 12.16, 43.11], [2.39, 2.59, 43.14], [3.15, 4.98, 40.39], [-2.98, 9.77, 40.88], [-2.22, 12.17, 38.08], [2.39, 2.59, 38.08], [3.15, 4.98, 35.64], [-2.98, 9.77, 35.64], [-2.3, 12.23, 33.19], [2.42, 2.62, 33.1], [3.12, 5.08, 30.48], [-2.98, 9.84, 30.8], [2.38, 10.57, 43.11], [-0.68, 8.98, 43.14], [0.08, 11.37, 40.39], [1.62, 8.18, 40.88], [2.39, 10.57, 38.08], [-0.68, 8.98, 38.08], [0.09, 11.37, 35.64], [1.62, 8.18, 35.64], [2.39, 10.6, 33.31], [-0.7, 8.9, 33.2], [0.05, 11.37, 31.13], [1.55, 8.34, 30.78], [-3.75, 7.37, 43.11], [0.86, 13.77, 43.14], [-6.06, 8.18, 40.39], [-4.52, 4.98, 40.88], [-3.75, 7.38, 38.08], [0.85, 13.77, 38.08], [-6.05, 8.18, 35.64], [-4.52, 4.98, 35.64], [-3.74, 7.38, 33.15], [0.87, 13.79, 33.22], [-6.04, 8.04, 30.75], [-4.53, 4.84, 30.77], [0.85, 5.78, 43.11], [-2.21, 4.19, 43.14], [-1.46, 6.58, 40.39], [0.08, 3.39, 40.88], [0.85, 5.78, 38.08], [-2.22, 4.19, 38.08], [-1.45, 6.58, 35.64], [0.09, 3.39, 35.64], [0.87, 5.79, 33.05], [-2.2, 4.27, 33.19], [-1.54, 6.59, 30.63], [0.09, 3.29, 30.89], [-0.69, 0.98, 43.11], [3.93, 7.38, 43.14], [4.68, 9.77, 40.39], [6.22, 6.58, 40.88], [-0.68, 0.99, 38.08], [3.92, 7.38, 38.08], [4.69, 9.77, 35.64], [6.22, 6.58, 35.64], [-0.61, 0.96, 33.23], [3.91, 7.29, 33.15], [4.71, 9.76, 31.14], [6.18, 6.58, 30.71]], "relaxed_positions_A": [[-0.0, 8.13, 7.26], [3.84, 5.56, 7.45], [2.16, 2.64, 8.17], [-2.16, 10.63, 8.19], [-3.84, 9.46, 8.6], [-0.01, 5.48, 9.53], [1.69, 6.64, 9.97], [5.97, 6.63, 9.97], [0.0, 1.77, 10.75], [-3.84, 11.88, 11.08], [3.84, 7.94, 12.57], [0.0, 5.72, 12.95], [-1.67, 10.63, 13.66], [1.67, 2.65, 13.66], [0.0, 1.49, 14.11], [3.84, 5.49, 15.03], [5.51, 6.64, 15.48], [2.16, 6.64, 15.48], [-3.84, 9.71, 16.2], [0.0, 3.95, 16.57], [0.0, 7.94, 18.05], [3.84, 5.72, 18.42], [2.16, 2.65, 19.14], [-2.16, 10.63, 19.14], [-3.84, 9.48, 19.59], [0.0, 5.49, 20.51], [1.67, 6.64, 20.96], [6.0, 6.64, 20.96], [0.0, 1.72, 21.67], [-3.84, 11.93, 22.05], [3.8, 8.05, 23.14], [0.24, 5.82, 24.17], [-1.56, 10.56, 24.59], [1.48, 2.48, 24.6], [-0.24, 1.35, 24.96], [4.58, 5.46, 27.54], [3.76, 5.56, 25.55], [0.92, 6.56, 28.6], [-3.83, 10.12, 27.07], [-0.44, 3.69, 27.29], [-0.0, 0.15, 7.26], [-3.84, 5.56, 7.45], [2.16, 10.62, 8.17], [-2.16, 2.64, 8.19], [3.83, 9.46, 8.6], [-0.01, 13.47, 9.53], [-5.98, 6.64, 9.97], [-1.7, 6.63, 9.97], [0.0, 9.75, 10.75], [3.83, 11.88, 11.08], [-3.84, 7.94, 12.57], [0.0, 13.7, 12.95], [-1.67, 2.65, 13.66], [1.67, 10.63, 13.66], [0.0, 9.48, 14.11], [-3.84, 5.49, 15.03], [-2.16, 6.64, 15.48], [-5.51, 6.64, 15.48], [3.84, 9.71, 16.2], [0.0, 11.93, 16.57], [0.0, 15.93, 18.05], [-3.84, 5.72, 18.42], [2.16, 10.63, 19.14], [-2.16, 2.65, 19.14], [3.84, 9.48, 19.59], [0.0, 13.47, 20.51], [-6.0, 6.64, 20.96], [-1.67, 6.64, 20.96], [0.0, 9.71, 21.67], [3.84, 11.93, 22.05], [-3.8, 7.83, 23.8], [-0.28, 13.81, 24.07], [-1.89, 2.54, 24.48], [1.8, 10.68, 24.56], [0.16, 9.48, 25.04], [-4.37, 6.15, 26.88], [-2.42, 6.75, 27.37], [-5.95, 7.34, 27.67], [3.47, 8.64, 27.04], [0.22, 12.05, 27.42], [-2.15, 12.24, 42.98], [2.46, 2.67, 43.01], [3.21, 5.06, 40.26], [-2.92, 9.85, 40.75], [-2.15, 12.25, 37.94], [2.45, 2.67, 37.94], [3.22, 5.06, 35.5], [-2.92, 9.85, 35.5], [-2.29, 12.35, 32.98], [2.5, 2.64, 32.93], [3.05, 5.4, 30.09], [-2.96, 9.83, 30.69], [2.45, 10.65, 42.98], [-0.61, 9.06, 43.01], [0.14, 11.45, 40.26], [1.68, 8.26, 40.75], [2.45, 10.65, 37.94], [-0.61, 9.06, 37.94], [0.15, 11.45, 35.5], [1.69, 8.26, 35.5], [2.5, 10.74, 33.11], [-0.71, 9.01, 33.0], [0.11, 11.53, 30.99], [1.64, 8.53, 30.53], [-3.69, 7.45, 42.98], [0.92, 13.85, 43.01], [-5.99, 8.26, 40.26], [-4.45, 5.06, 40.75], [-3.68, 7.46, 37.94], [0.92, 13.85, 37.94], [-5.98, 8.26, 35.5], [-4.45, 5.06, 35.5], [-3.68, 7.35, 32.95], [0.9, 13.84, 33.1], [-5.95, 7.85, 30.53], [-4.41, 4.84, 30.28], [0.92, 5.86, 42.98], [-2.14, 4.27, 43.01], [-1.39, 6.66, 40.26], [0.15, 3.46, 40.75], [0.92, 5.86, 37.94], [-2.15, 4.27, 37.94], [-1.38, 6.66, 35.5], [0.15, 3.47, 35.5], [0.93, 6.01, 32.91], [-2.14, 4.34, 32.98], [-1.44, 6.62, 30.21], [0.23, 3.38, 30.86], [-0.62, 1.06, 42.98], [3.99, 7.46, 43.01], [4.75, 9.85, 40.26], [6.29, 6.66, 40.75], [-0.61, 1.07, 37.94], [3.99, 7.46, 37.94], [4.75, 9.85, 35.5], [6.29, 6.66, 35.5], [-0.53, 0.98, 33.03], [3.99, 7.38, 33.0], [4.8, 9.81, 30.91], [6.2, 6.65, 30.32]], "largest_force_eV_per_A": 0.077}, "notes_on_the_results": {"known_limit": "The crystals have begun to react or mix, which the values include, where atoms have lost at least half of their shortest bonds to their own crystal and are bonded to the other: 2 S of Cs₂S₃ (from S to La). Against measurements of liquid metals on crystals with a gap, this method's works of separation did worse than predicting no change. They are those of ideal, clean faces, and can be many times the measured ones, above all on diamond, SiC and nitrides. Where a line on other endings gives only their values, their warnings weren't printed. Such an ending may have a field, charge in its bands, next to no gap or rearranged atoms, as about half of those in a test of junctions did.", "warnings": ["The joined cell has rearranged, moving an atom of S in Cs₂S₃ by 2.5 Å, and another search could end elsewhere."]}, "run_times": ["structure search with the learned potential PET-MAD and D3 (140 atoms): 298 s on 16 vCPUs (AMD EPYC).", "r²SCAN+rVV10 potentials and edges of a bulk crystal in our DFT code (10 atoms): 7 s on 16 vCPUs (AMD EPYC).", "HSE06 band edges of a bulk crystal in our DFT code (10 atoms): 14 s on 16 vCPUs (AMD EPYC).", "r²SCAN+rVV10 relaxation of a slab in our DFT code, 5 runs (60 to 140 atoms): 18 to 685 s each on 16 vCPUs (AMD EPYC, Intel Xeon).", "r²SCAN+rVV10 single point of a slab in our DFT code, 2 runs (140 atoms): 173 to 343 s each on 60 vCPUs (AMD EPYC).", "r²SCAN+rVV10 single point of a slab in our DFT code, 3 runs (60 to 80 atoms): 40 to 93 s each on 16 vCPUs (AMD EPYC, Intel Xeon)."]}